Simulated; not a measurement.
{"material": "Fm-3m InTe(100) on Aea2 Si₂CN₄(100)", "family": "metals on semiconductors and insulators", "design": {"substrate": "Si2CN4", "film": "InTe", "fit": 1}, "method": "One abrupt interface between two stoichiometric slabs in vacuum, at 0 K, with the film strained to the substrate. Indices are on the axes of each space group's standard setting. Each crystal was relaxed beforehand in r²SCAN+rVV10 in VASP. The learned potential PET-MAD ranked its faces and endings, and with D3 chose the arrangement, and but for magnetic metals and some other magnets set the film's thinning and inner displacements and each slab's far face, which DFT holds as they are. r²SCAN+rVV10 in our DFT code (PAW, 480 eV, dipole correction) relaxed up to 6 Å on each side of the interface, and the same atoms of each slab alone, for up to three pairs of endings. The values are those of the pair with the highest work of separation less the cost of its two cuts, which is the potential's less what the bare slabs gain in DFT. Band edges are those of the unstrained bulk crystals in HSE06, plus any spin–orbit shift from r²SCAN in VASP, lined up by the atoms' potentials in each slab's middle, and followed to the interface along any field there.", "check_against_measurements": {"summary": "The barriers were compared with published measurements on 249 pairs, whatever face was measured and with a pair's two barriers related by its measured gap, and were 0.45 eV off for electrons and 0.53 for holes (root mean square), with the largest misses on wide gaps. Their differences between two substrates under one metal beat predicting none, though for electrons only narrowly without the gaps of over 5 eV, but those between two metals on one substrate didn't: they were 0.44 eV off against 0.38, though 70% of those measured at 0.2 eV or more had the right sign. The works were compared with those of 62 pairs, mostly from liquid drops on ceramics or glass and then raised by 28% (the median by which the solid metals' calculated surface energies exceed their liquids' measured surface tensions), and were 0.76 J/m² too high on average, most of all on nitrides, SiC and diamond, and their differences were worse than predicting none (1.04 against 0.54 J/m²). The dipole is unchecked. Where two metals' barriers were calculated to differ by 0.65 eV or more, the measured difference was typically a third of that, so a ranking of metals is the calculation's, and may not hold in real contacts. The 25 electron barriers that were calculated at 0.6 eV or less, with 1.5 eV or more for holes, were 0.5 eV too low on average. About a fifth of the library was added after this comparison: most of its magnets, ordered alloys and semimetals, every crystal of over 24 atoms, and those with Pr, Nd or a noble gas. Eleven electron barriers with those metals, seven of them Cr's, were then 0.77 eV off, or 0.43 without Cr on BN, which was 2.2 eV too low. Three more were stopped unfinished.", "properties": {"electron barrier": {"bar": "missed, with an error in a change of substrate of 0.63 eV, against a bar of 0.40 and 1.31 for predicting no change", "least_change_taken_as_resolved": "0.65 eV"}, "hole barrier": {"bar": "missed, with an error in a change of substrate of 0.80 eV, against a bar of 0.40 and 1.71 for predicting no change", "least_change_taken_as_resolved": "0.8 eV"}}, "failed": {"a barrier's change between two metals on one substrate": "an error of 0.44 eV, against a bar of 0.40 and 0.38 for predicting no change", "work of separation": "an error in a change of 1.04 J/m², against a bar of 0.45 and 0.54 for predicting no change"}}, "known_limit": "Against measurements of liquid metals on crystals with a gap, this method's works of separation did worse than predicting no change. They are those of ideal, clean faces, and can be many times the measured ones, above all on diamond, SiC and nitrides. Our DFT code often warns that a k-mesh, which is shifted off Γ, lacks the crystal's symmetry. For 107 bulk crystals with that warning, the HSE06 gaps were within 0.1 eV of VASP's. Its effect on the slabs is untested.", "warnings": ["Nothing tests how far the two crystals would react in time, or whether this interface could be grown. Other faces, endings or oxygen contents can give very different values."], "substrate": {"formula": "Si2CN4", "space_group": "Aea2", "lattice_lengths_A": [5.447, 13.937, 4.835], "face": "(100)", "cells_in_the_ending": 1, "outer_planes_before_relaxing": "SiN, CN₂ at 0.7 Å, SiN at 1.3 Å, SiN at 2.8 Å", "on_the_relaxed_bare_face": "each element's outermost atom lies at a depth of 0.0 Å for N, 0.4 Å for C and 0.5 Å for Si", "hse06_gap_eV": 5.77, "r2scan_rvv10_gap_without_spin_orbit_coupling_eV": 4.9, "spin_orbit_coupling_included": false, "bare_ionisation_energy_eV": 7.69, "bare_electron_affinity_eV": 1.92}, "film": {"formula": "InTe", "space_group": "Fm-3m", "lattice_lengths_A": [6.197, 6.197, 6.197], "face": "(100)", "cells_in_the_ending": 1, "outer_planes_before_relaxing": "InTe, InTe at 3.1 Å", "on_the_relaxed_bare_face": "each element's outermost atom lies at a depth of 0.0 Å for Te and 0.2 Å for In", "note": "The lattice lengths are the unstrained crystal's, and the bare levels the strained film's.", "bare_work_function_eV": 4.49}, "fit": "5 cells of InTe(100) on 3 of Si₂CN₄(100), with [01-3] along [01-3], in 101.1 Å² and 187 atoms; the film is strained by +4.7% and +0.6% in the plane and −1.3% along its normal", "values": {"electron_barrier_eV": 3.4, "hole_barrier_eV": 2.37, "work_of_separation_J_per_m2": 0.76, "shortest_distance_across_A": 2.22, "interface_dipole_eV": -0.83}, "standard_errors": {}, "definitions": {"electron_barrier_eV": "The substrate's conduction edge less the Fermi level.", "hole_barrier_eV": "The Fermi level less the substrate's valence edge.", "work_of_separation_J_per_m2": "The energy to part the interface into two relaxed slabs, with the film still strained.", "shortest_distance_across_A": "The shortest distance between an atom of the substrate and one of the film.", "interface_dipole_eV": "How far joining raises the film's levels against the substrate's, from where a common vacuum level puts them."}, "search": ["the learned potential PET-MAD, with D3's dispersion, relaxed 32 placings, and has a work of separation of 0.79 J/m² for this one", "Si₂CN₄ ends, before relaxing and in one cell of its face, in SiN, CN₂ at 0.7 Å, SiN at 1.3 Å, SiN at 2.8 Å", "InTe ends, before relaxing and in one cell of its face, in InTe, InTe at 3.1 Å"], "other_endings": [], "bonding": "shortest distance across 2.22 Å (In–N, the film's atom first); contacts within 1.17 times their covalent radii and 0.7 Å of both atoms' shortest: In–N 3.0 per nm² at 2.22–2.44 Å, Te–Si 3.0 per nm² at 2.56–2.61 Å", "structure": {"cell_A": [[7.253, 6.968, 0.0], [-7.253, 6.968, 0.0], [0.0, 0.0, 43.2]], "symbols": "N Si N C N Si N N Si N C N Si N N Si N C N Si N N Si N C N Si N N Si N C N Si N N Si N C N Si N N Si N C N Si N N Si N C N Si N N Si N C N Si N N Si N C N Si N N Si N C N Si N N Si N C N Si N N Si N C N Si N N Si N C N Si N N Si N C N Si N N Si N C N Si N N Si N C N Si N N Si N C N Si N N Si N C N Si N N Si N C N Si N N Si N C N Si N In Te In Te In Te In Te In Te In Te In Te In Te In Te In Te In Te In Te In Te In Te In Te In Te In Te In Te In Te In Te", "substrate_atoms": 147, "positions_from_the_learned_potential_A": [[1.68, 9.65, 7.03], [0.19, 9.3, 7.52], [-0.53, 7.8, 7.45], [-0.29, 6.6, 7.48], [-4.99, 5.42, 7.51], [2.4, 10.76, 8.04], [-0.75, 10.46, 8.32], [1.68, 10.71, 9.66], [0.0, 11.07, 9.78], [-0.27, 12.73, 9.96], [2.2, 6.93, 10.26], [2.19, 8.1, 10.55], [2.42, 9.76, 10.89], [-0.75, 10.16, 11.05], [1.68, 10.14, 12.4], [0.01, 9.78, 12.55], [-0.27, 8.16, 12.94], [-0.24, 6.97, 13.08], [-5.11, 5.77, 13.22], [2.42, 11.12, 13.6], [-0.74, 10.77, 13.76], [1.68, 10.77, 15.12], [0.01, 11.12, 15.27], [-0.27, 12.74, 15.66], [2.18, 6.97, 15.8], [2.14, 8.16, 15.94], [2.42, 9.78, 16.33], [-0.74, 10.14, 16.48], [1.68, 10.14, 17.84], [0.01, 9.78, 18.0], [-0.27, 8.16, 18.38], [-0.24, 6.97, 18.52], [-5.11, 5.77, 18.66], [2.42, 11.12, 19.05], [-0.74, 10.77, 19.2], [1.67, 10.77, 20.56], [-0.0, 11.12, 20.72], [-0.28, 12.73, 21.11], [2.24, 6.99, 21.25], [2.24, 8.18, 21.41], [2.44, 9.82, 21.76], [-0.75, 10.14, 21.94], [1.67, 10.27, 23.26], [0.06, 9.71, 23.41], [0.08, 8.0, 23.54], [-0.26, 6.91, 23.87], [-4.81, 6.05, 23.52], [2.49, 11.44, 24.23], [-0.74, 10.34, 24.75], [-3.15, 9.65, 7.03], [-4.64, 9.3, 7.52], [-5.37, 7.8, 7.45], [-5.12, 6.6, 7.48], [4.68, 5.42, 7.51], [-2.44, 10.76, 8.04], [1.66, 3.5, 8.32], [-3.16, 10.71, 9.66], [2.42, 4.1, 9.78], [2.15, 5.76, 9.96], [-2.63, 6.93, 10.26], [-2.65, 8.1, 10.55], [-2.41, 9.76, 10.89], [1.67, 3.19, 11.05], [-3.15, 10.14, 12.4], [2.42, 2.82, 12.55], [-5.11, 8.16, 12.94], [-5.08, 6.97, 13.08], [4.56, 5.77, 13.22], [-2.41, 11.12, 13.6], [1.68, 3.8, 13.76], [-3.15, 10.77, 15.12], [2.42, 4.15, 15.27], [2.14, 5.77, 15.66], [-2.66, 6.97, 15.8], [-2.69, 8.16, 15.94], [-2.41, 9.78, 16.33], [1.68, 3.17, 16.48], [-3.15, 10.14, 17.84], [2.42, 2.82, 18.0], [-5.11, 8.16, 18.38], [-5.08, 6.97, 18.52], [4.56, 5.77, 18.66], [-2.41, 11.12, 19.05], [1.68, 3.8, 19.2], [-3.16, 10.76, 20.57], [2.42, 4.17, 20.71], [2.17, 5.8, 21.11], [-2.64, 7.0, 21.31], [-2.74, 8.17, 21.62], [-2.43, 9.82, 21.82], [1.69, 3.18, 21.93], [-3.16, 10.34, 23.31], [2.42, 3.09, 23.49], [-5.05, 8.4, 24.06], [-4.91, 7.23, 23.75], [5.18, 5.84, 24.09], [-2.19, 11.15, 24.48], [1.67, 4.24, 24.47], [-0.73, 2.68, 7.03], [-2.22, 2.33, 7.52], [4.3, 7.8, 7.45], [4.55, 6.6, 7.48], [-0.15, 5.42, 7.51], [-0.02, 3.79, 8.04], [-3.17, 3.5, 8.32], [-0.74, 3.74, 9.66], [-2.42, 4.1, 9.78], [-2.69, 5.76, 9.96], [7.04, 6.93, 10.26], [-0.23, 1.13, 10.55], [0.0, 2.79, 10.89], [-3.16, 3.19, 11.05], [-0.74, 3.17, 12.4], [-2.41, 2.82, 12.55], [4.56, 8.16, 12.94], [4.59, 6.97, 13.08], [-0.27, 5.77, 13.22], [0.01, 4.15, 13.6], [-3.15, 3.8, 13.76], [-0.74, 3.8, 15.12], [-2.41, 4.15, 15.27], [-2.69, 5.77, 15.66], [7.01, 6.97, 15.8], [-0.27, 1.2, 15.94], [0.01, 2.82, 16.33], [-3.15, 3.17, 16.48], [-0.74, 3.17, 17.84], [-2.41, 2.82, 18.0], [4.56, 8.16, 18.38], [4.59, 6.97, 18.52], [-0.27, 5.77, 18.66], [0.01, 4.15, 19.05], [-3.15, 3.8, 19.2], [-0.73, 3.79, 20.57], [-2.4, 4.19, 20.71], [-2.6, 5.84, 21.03], [7.04, 6.95, 21.26], [-0.22, 1.17, 21.44], [0.01, 2.8, 21.77], [-3.16, 3.25, 21.94], [-0.76, 3.16, 23.29], [-2.46, 2.9, 23.49], [4.59, 8.17, 23.79], [4.87, 7.01, 23.91], [-0.64, 5.8, 24.2], [-0.01, 4.23, 24.37], [-3.22, 3.89, 24.66], [1.06, 12.58, 35.97], [-4.75, 8.41, 36.17], [-4.76, 8.41, 33.11], [1.06, 12.59, 32.95], [1.18, 12.55, 29.86], [-4.67, 8.43, 30.05], [-4.86, 8.31, 26.87], [1.47, 12.05, 26.53], [3.96, 4.22, 35.97], [5.41, 7.01, 36.17], [5.4, 7.02, 33.11], [3.96, 4.23, 32.95], [4.03, 4.2, 30.01], [5.34, 7.03, 29.98], [5.86, 7.07, 26.89], [4.26, 4.11, 26.92], [2.51, 8.4, 35.97], [-3.3, 4.23, 36.17], [-3.31, 4.23, 33.11], [2.51, 8.41, 32.95], [2.53, 8.28, 29.76], [-3.22, 4.14, 29.8], [-2.94, 4.48, 26.77], [2.3, 8.06, 26.68], [-1.84, 7.01, 35.97], [-0.39, 9.8, 36.17], [-0.4, 9.8, 33.11], [-1.84, 7.01, 32.95], [-1.74, 6.95, 29.86], [-0.38, 9.72, 29.79], [-0.2, 9.54, 26.75], [-2.02, 7.18, 26.98], [-0.39, 2.83, 35.97], [1.06, 5.62, 36.17], [1.05, 5.62, 33.11], [-0.39, 2.83, 32.95], [-0.29, 2.77, 29.97], [1.06, 5.61, 29.99], [1.81, 5.33, 26.44], [-0.33, 3.37, 26.8]], "relaxed_positions_A": [[1.68, 9.65, 7.03], [0.19, 9.3, 7.52], [-0.53, 7.8, 7.45], [-0.29, 6.6, 7.48], [-4.99, 5.42, 7.51], [2.4, 10.76, 8.04], [-0.75, 10.46, 8.32], [1.68, 10.71, 9.66], [0.0, 11.07, 9.78], [-0.27, 12.73, 9.96], [2.2, 6.93, 10.26], [2.19, 8.1, 10.55], [2.42, 9.76, 10.89], [-0.75, 10.16, 11.05], [1.68, 10.14, 12.4], [0.01, 9.78, 12.55], [-0.27, 8.16, 12.94], [-0.24, 6.97, 13.08], [-5.11, 5.77, 13.22], [2.42, 11.12, 13.6], [-0.74, 10.77, 13.76], [1.68, 10.77, 15.12], [0.01, 11.12, 15.27], [-0.27, 12.74, 15.66], [2.18, 6.97, 15.8], [2.14, 8.16, 15.94], [2.42, 9.78, 16.33], [-0.74, 10.14, 16.48], [1.68, 10.14, 17.84], [0.01, 9.78, 18.0], [-0.27, 8.16, 18.38], [-0.24, 6.97, 18.52], [-5.11, 5.77, 18.66], [2.42, 11.12, 19.05], [-0.74, 10.77, 19.2], [1.67, 10.78, 20.56], [-0.0, 11.12, 20.72], [-0.29, 12.75, 21.07], [2.22, 7.0, 21.24], [2.23, 8.19, 21.39], [2.44, 9.83, 21.76], [-0.75, 10.15, 21.95], [1.67, 10.25, 23.26], [0.05, 9.7, 23.42], [0.05, 7.99, 23.53], [-0.25, 6.89, 23.9], [-4.79, 6.02, 23.47], [2.49, 11.44, 24.22], [-0.74, 10.34, 24.76], [-3.15, 9.65, 7.03], [-4.64, 9.3, 7.52], [-5.37, 7.8, 7.45], [-5.12, 6.6, 7.48], [4.68, 5.42, 7.51], [-2.44, 10.76, 8.04], [1.66, 3.5, 8.32], [-3.16, 10.71, 9.66], [2.42, 4.1, 9.78], [2.15, 5.76, 9.96], [-2.63, 6.93, 10.26], [-2.65, 8.1, 10.55], [-2.41, 9.76, 10.89], [1.67, 3.19, 11.05], [-3.15, 10.14, 12.4], [2.42, 2.82, 12.55], [-5.11, 8.16, 12.94], [-5.08, 6.97, 13.08], [4.56, 5.77, 13.22], [-2.41, 11.12, 13.6], [1.68, 3.8, 13.76], [-3.15, 10.77, 15.12], [2.42, 4.15, 15.27], [2.14, 5.77, 15.66], [-2.66, 6.97, 15.8], [-2.69, 8.16, 15.94], [-2.41, 9.78, 16.33], [1.68, 3.17, 16.48], [-3.15, 10.14, 17.84], [2.42, 2.82, 18.0], [-5.11, 8.16, 18.38], [-5.08, 6.97, 18.52], [4.56, 5.77, 18.66], [-2.41, 11.12, 19.05], [1.68, 3.8, 19.2], [-3.16, 10.76, 20.57], [2.42, 4.17, 20.72], [2.16, 5.81, 21.09], [-2.65, 7.01, 21.29], [-2.75, 8.18, 21.59], [-2.44, 9.83, 21.82], [1.68, 3.21, 21.95], [-3.16, 10.32, 23.32], [2.41, 3.08, 23.53], [-5.07, 8.38, 24.0], [-4.91, 7.21, 23.71], [5.18, 5.83, 23.99], [-2.19, 11.16, 24.47], [1.68, 4.16, 24.59], [-0.73, 2.68, 7.03], [-2.22, 2.33, 7.52], [4.3, 7.8, 7.45], [4.55, 6.6, 7.48], [-0.15, 5.42, 7.51], [-0.02, 3.79, 8.04], [-3.17, 3.5, 8.32], [-0.74, 3.74, 9.66], [-2.42, 4.1, 9.78], [-2.69, 5.76, 9.96], [7.04, 6.93, 10.26], [-0.23, 1.13, 10.55], [0.0, 2.79, 10.89], [-3.16, 3.19, 11.05], [-0.74, 3.17, 12.4], [-2.41, 2.82, 12.55], [4.56, 8.16, 12.94], [4.59, 6.97, 13.08], [-0.27, 5.77, 13.22], [0.01, 4.15, 13.6], [-3.15, 3.8, 13.76], [-0.74, 3.8, 15.12], [-2.41, 4.15, 15.27], [-2.69, 5.77, 15.66], [7.01, 6.97, 15.8], [-0.27, 1.2, 15.94], [0.01, 2.82, 16.33], [-3.15, 3.17, 16.48], [-0.74, 3.17, 17.84], [-2.41, 2.82, 18.0], [4.56, 8.16, 18.38], [4.59, 6.97, 18.52], [-0.27, 5.77, 18.66], [0.01, 4.15, 19.05], [-3.15, 3.8, 19.2], [-0.73, 3.79, 20.57], [-2.4, 4.19, 20.71], [-2.6, 5.85, 21.0], [7.03, 6.97, 21.25], [-0.22, 1.19, 21.43], [0.01, 2.82, 21.79], [-3.16, 3.26, 21.94], [-0.76, 3.19, 23.3], [-2.46, 2.9, 23.5], [4.6, 8.17, 23.77], [4.88, 7.0, 23.86], [-0.58, 5.79, 24.28], [0.02, 4.21, 24.43], [-3.23, 3.88, 24.66], [1.16, 12.53, 35.97], [-4.64, 8.35, 36.18], [-4.65, 8.36, 33.11], [1.16, 12.54, 32.96], [1.13, 12.56, 29.87], [-4.7, 8.39, 30.05], [-4.8, 8.41, 26.9], [1.44, 12.1, 26.51], [4.06, 4.17, 35.97], [5.51, 6.96, 36.18], [5.5, 6.96, 33.11], [4.06, 4.17, 32.96], [4.08, 4.23, 30.01], [5.45, 7.16, 29.87], [5.76, 7.04, 26.85], [4.26, 4.14, 26.9], [2.61, 8.35, 35.97], [-3.19, 4.17, 36.18], [-3.2, 4.17, 33.11], [2.61, 8.35, 32.96], [2.57, 8.29, 29.65], [-3.24, 4.16, 29.83], [-2.99, 4.45, 26.8], [2.33, 8.1, 26.59], [-1.74, 6.96, 35.97], [-0.29, 9.75, 36.18], [-0.3, 9.75, 33.11], [-1.74, 6.96, 32.96], [-1.88, 7.0, 29.83], [-0.29, 9.64, 29.82], [-0.17, 9.58, 26.78], [-2.04, 7.19, 26.93], [-0.29, 2.77, 35.97], [1.16, 5.57, 36.18], [1.15, 5.57, 33.11], [-0.29, 2.78, 32.96], [-0.32, 2.89, 29.98], [1.2, 5.6, 29.85], [1.69, 5.31, 26.74], [-0.44, 3.23, 26.79]], "largest_force_eV_per_A": 0.052}, "run_times": ["structure search with the learned potential PET-MAD and D3 (187 atoms): 568 s on 16 vCPUs (Intel Xeon).", "r²SCAN+rVV10 potentials and edges of a bulk crystal in our DFT code (14 atoms): 5 s on 16 vCPUs (AMD EPYC).", "HSE06 band edges of a bulk crystal in our DFT code (14 atoms): 16 s on 16 vCPUs (AMD EPYC).", "r²SCAN+rVV10 relaxation of a slab in our DFT code, 3 runs (40 to 187 atoms): 60 to 600 s each on 16 vCPUs (AMD EPYC, Intel Xeon).", "r²SCAN+rVV10 single point of a slab in our DFT code, 3 runs (40 to 187 atoms): 53 to 941 s each on 16 vCPUs (AMD EPYC, Intel Xeon)."]}